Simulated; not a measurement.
{"series": "Ordered monolayers: R–SO₃H → RSO₃* + H*; bare monoclinic HfO₂(-111); 4.58 molecules per nm²", "what_changes": "the tail", "about": "These values are gathered from the members' own records, and the series may have further members that aren't given here. A pair of members is compared in the methods that have both. The methods disagree on it if two put it in opposite orders, each by more than any stated margin, and it's otherwise too close to tell if one is within that margin. Signs are counted likewise. A percentage is null where the mean size is within the margin. Agreement between methods doesn't show that they're right.", "quantities": [{"quantity": "the energy of the equation, per molecule, in eV", "methods_and_checks": ["Plane-wave PAW DFT in VASP 6.6.1, at 0 K with no vibrations. rev-vdW-DF2 relaxed the structures, and r²SCAN+rVV10, optB88-vdW and BEEF-vdW are single points on those. These calculations missed our marks against measured monolayers, as their changes of work function are off by 69 to 87%, mostly too negative, and their energies are unchecked. A second, harder search of 55 random layers found a packing over 0.1 eV lower for 3 of them, by up to 0.3 eV (16%). It moved their changes of work function, which depend strongly on the packing, by about 0.14 eV (12%) on average, and by up to 1.6 eV."], "members": [{"member": "R = butyl", "rev-vdW-DF2": -2.59, "r²SCAN+rVV10": -2.91, "optB88-vdW": -2.84, "BEEF-vdW": -2.05}, {"member": "R = phenyl", "rev-vdW-DF2": -2.55, "r²SCAN+rVV10": -2.88, "optB88-vdW": -2.83, "BEEF-vdW": -1.94}, {"member": "R = octyl", "rev-vdW-DF2": -2.86, "r²SCAN+rVV10": -3.17, "optB88-vdW": -3.26, "BEEF-vdW": -2.19}, {"member": "R = dodecyl", "rev-vdW-DF2": -3.19, "r²SCAN+rVV10": -3.52, "optB88-vdW": -3.73, "BEEF-vdW": -2.39}, {"member": "R = octadecyl", "rev-vdW-DF2": -3.71, "r²SCAN+rVV10": -4.06, "optB88-vdW": -4.47, "BEEF-vdW": -2.66}], "agreement": {"margin": 0.1, "all methods": {"on_each_member's_sign": {"agree": 5, "disagree": 0}, "on_each_pair's_order": {"agree": 9, "disagree": 0, "too_close_to_tell": 1}}, "r²SCAN+rVV10 against rev-vdW-DF2": {"on_each_member's_sign": {"agree": 5, "disagree": 0}, "on_each_pair's_order": {"agree": 9, "disagree": 0, "too_close_to_tell": 1}, "mean_difference": -0.328, "mean_absolute_difference_as_percent_of_the_mean_size": 11.0, "mean_absolute_difference_in_changes_between_members_as_percent_of_their_mean_size": 3.1}, "optB88-vdW against rev-vdW-DF2": {"on_each_member's_sign": {"agree": 5, "disagree": 0}, "on_each_pair's_order": {"agree": 9, "disagree": 0, "too_close_to_tell": 1}, "mean_difference": -0.446, "mean_absolute_difference_as_percent_of_the_mean_size": 15.0, "mean_absolute_difference_in_changes_between_members_as_percent_of_their_mean_size": 43.8}, "BEEF-vdW against rev-vdW-DF2": {"on_each_member's_sign": {"agree": 5, "disagree": 0}, "on_each_pair's_order": {"agree": 9, "disagree": 0, "too_close_to_tell": 1}, "mean_difference": 0.734, "mean_absolute_difference_as_percent_of_the_mean_size": 24.6, "mean_absolute_difference_in_changes_between_members_as_percent_of_their_mean_size": 41.4}}}, {"quantity": "the change of work function, in eV", "methods_and_checks": ["Plane-wave PAW DFT in VASP 6.6.1, at 0 K with no vibrations. rev-vdW-DF2 relaxed the structures, and r²SCAN+rVV10, optB88-vdW and BEEF-vdW are single points on those. These calculations missed our marks against measured monolayers, as their changes of work function are off by 69 to 87%, mostly too negative, and their energies are unchecked. A second, harder search of 55 random layers found a packing over 0.1 eV lower for 3 of them, by up to 0.3 eV (16%). It moved their changes of work function, which depend strongly on the packing, by about 0.14 eV (12%) on average, and by up to 1.6 eV."], "members": [{"member": "R = butyl", "rev-vdW-DF2": -1.13, "r²SCAN+rVV10": -1.06, "optB88-vdW": -1.12, "BEEF-vdW": -0.98}, {"member": "R = phenyl", "rev-vdW-DF2": -1.64, "r²SCAN+rVV10": -1.59, "optB88-vdW": -1.64, "BEEF-vdW": -1.51}, {"member": "R = octyl", "rev-vdW-DF2": -0.69, "r²SCAN+rVV10": -0.61, "optB88-vdW": -0.68, "BEEF-vdW": -0.55}, {"member": "R = dodecyl", "rev-vdW-DF2": -0.72, "r²SCAN+rVV10": -0.64, "optB88-vdW": -0.71, "BEEF-vdW": -0.58}, {"member": "R = octadecyl", "rev-vdW-DF2": -0.7, "r²SCAN+rVV10": -0.61, "optB88-vdW": -0.69, "BEEF-vdW": -0.56}], "agreement": {"margin": 0.3, "all methods": {"on_each_member's_sign": {"agree": 5, "disagree": 0}, "on_each_pair's_order": {"agree": 7, "disagree": 0, "too_close_to_tell": 3}}, "r²SCAN+rVV10 against rev-vdW-DF2": {"on_each_member's_sign": {"agree": 5, "disagree": 0}, "on_each_pair's_order": {"agree": 7, "disagree": 0, "too_close_to_tell": 3}, "mean_difference": 0.074, "mean_absolute_difference_as_percent_of_the_mean_size": 7.6, "mean_absolute_difference_in_changes_between_members_as_percent_of_their_mean_size": 3.9}, "optB88-vdW against rev-vdW-DF2": {"on_each_member's_sign": {"agree": 5, "disagree": 0}, "on_each_pair's_order": {"agree": 7, "disagree": 0, "too_close_to_tell": 3}, "mean_difference": 0.008, "mean_absolute_difference_as_percent_of_the_mean_size": 0.8, "mean_absolute_difference_in_changes_between_members_as_percent_of_their_mean_size": 0.9}, "BEEF-vdW against rev-vdW-DF2": {"on_each_member's_sign": {"agree": 5, "disagree": 0}, "on_each_pair's_order": {"agree": 7, "disagree": 0, "too_close_to_tell": 3}, "mean_difference": 0.14, "mean_absolute_difference_as_percent_of_the_mean_size": 14.3, "mean_absolute_difference_in_changes_between_members_as_percent_of_their_mean_size": 1.7}}}]}